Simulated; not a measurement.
{"formula": "RhSi4", "space_group": "P3_121", "property": "orbital make-up of the electronic states", "method": {"name": "r²SCAN, with Löwdin's projections of the states", "program": "our DFT code", "known_error": "In our tests on 61 crystals, our DFT code and VASP agreed within 0.05 eV on a centre and 1 point on a share nine times in ten, but another choice of orbitals often changes a share by 10 to 60% of itself, and typically moves a centre by 0.1 eV, or by 0.3 for an early metal's d and 0.7 for a metal's p."}, "notes": ["Our DFT code projects the states on free atoms' orbitals, made orthogonal by Löwdin's method, and our own script averages over energy, so counts and shares are approximate.", "A shell's centre is the mean energy of the middle 80% of its filled states, over all its element's atoms, and its marks are the means around their 10% and 90% points. Its count includes its share of the bonds, so a formally empty shell has one too.", "Energies are from the Fermi level, and states are counted down to −12 eV, or −17 for Si 3p. A shell may have gaps between its marks, so its centre is a mean and needn't be a level. Weight in a distant band can pull a mark far out, and the centre too.", "Densities of states are of both spins, and are converged to about 5%, except beside narrow peaks and in dips. Those at the Fermi level are averaged over about 0.1 eV, so beside a steep edge they take in its tail.", "The rest of the states lies in shells that aren't named, such as most elements' outer s, or in no orbital, as between the atoms. Most metals' empty p shells aren't projected on, so their neighbours' counts and shares take in part of that weight."], "structure": {"cell": {"a": 5.931, "c": 7.496}, "sites": [["Rh", "3a", 0.3157, 0, "1/3"], ["Si", "3b", 0.0612, 0, "5/6"], ["Si", "3b", 0.6022, 0, "5/6"], ["Si", "6c", 0.2175, 0.4672, 0.9569]], "relaxed_in": "r²SCAN", "starting_structure": "a guess, made by putting other elements into another crystal's structure, and relaxing or resizing it with learned potentials"}, "values": {"filled_shells": {"Rh 4d": {"electrons_per_atom": 8.3, "centre_eV": -4.12, "lower_mark_eV": -6.7, "upper_mark_eV": -2.1}, "Si 3p": {"electrons_per_atom": 2.6, "centre_eV": -4.44, "lower_mark_eV": -9.8, "upper_mark_eV": -1.0}}, "states_at_the_fermi_level_per_eV_per_atom": 0.3, "mean_states_per_eV_per_atom_in_ranges_from_the_fermi_level": {"−1.5 to 0 eV": 0.32, "−0.3 to 0 eV": 0.22, "0 to 0.3 eV": 0.21, "0 to 1.5 eV": 0.21}, "shares_at_the_fermi_level_percent": {"Si 3p": 67, "Rh 4d": 11, "the rest": 22}, "states_at_the_fermi_level_per_eV_per_atom_of_its_element": {"Rh 4d": 0.16, "Si 3p": 0.25}}, "ground_state": {"method": "r²SCAN", "program": "our DFT code", "energy_above_hull_meV_per_atom": 119, "magnetic_order": "none"}, "notes_on_the_results": {"notes": ["Within 1.5 eV of the Fermi level the density of states, per eV and atom and averaged over about 0.1 eV, is highest (0.44) at −1.40 eV. Within 1.5 eV of the Fermi level it is lowest (0.032) at +0.45 eV."]}, "run_times": {"this_property": ["Our DFT code, r²SCAN single point with density of states (15 atoms, 245 k-points, 1,521-point k-mesh for the density of states): 21 s on 16 vCPUs (AMD EPYC)."]}}